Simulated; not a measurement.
{"material": "Pmmn RuB₂(001) on P2/c GdTaO₄(11-1)", "family": "metals on semiconductors and insulators", "design": {"substrate": "GdTaO4", "film": "RuB2", "fit": 1}, "method": "One abrupt interface between two stoichiometric slabs in vacuum, at 0 K, with the film strained to the substrate. Indices are on the axes of each space group's standard setting. Each crystal was relaxed beforehand in r²SCAN+rVV10 in VASP. The learned potential PET-MAD ranked its faces and endings, and with D3 chose the arrangement, and but for magnetic metals and some other magnets set the film's thinning and inner displacements and each slab's far face, which DFT holds as they are. r²SCAN+rVV10 in our DFT code (PAW, 480 eV, dipole correction) relaxed up to 6 Å on each side of the interface, and the same atoms of each slab alone, for up to three pairs of endings. The values are those of the pair with the highest work of separation less the cost of its two cuts, which is the potential's less what the bare slabs gain in DFT. Band edges are those of the unstrained bulk crystals in HSE06, plus any spin–orbit shift from r²SCAN in VASP, lined up by the atoms' potentials in each slab's middle, and followed to the interface along any field there.", "check_against_measurements": {"summary": "The barriers were compared with published measurements on 249 pairs, whatever face was measured and with a pair's two barriers related by its measured gap, and were 0.45 eV off for electrons and 0.53 for holes (root mean square), with the largest misses on wide gaps. Their differences between two substrates under one metal beat predicting none, though for electrons only narrowly without the gaps of over 5 eV, but those between two metals on one substrate didn't: they were 0.44 eV off against 0.38, though 70% of those measured at 0.2 eV or more had the right sign. The works were compared with those of 62 pairs, mostly from liquid drops on ceramics or glass and then raised by 28% (the median by which the solid metals' calculated surface energies exceed their liquids' measured surface tensions), and were 0.76 J/m² too high on average, most of all on nitrides, SiC and diamond, and their differences were worse than predicting none (1.04 against 0.54 J/m²). The dipole is unchecked. Where two metals' barriers were calculated to differ by 0.65 eV or more, the measured difference was typically a third of that, so a ranking of metals is the calculation's, and may not hold in real contacts. The 25 electron barriers that were calculated at 0.6 eV or less, with 1.5 eV or more for holes, were 0.5 eV too low on average. About a fifth of the library was added after this comparison: most of its magnets, ordered alloys and semimetals, every crystal of over 24 atoms, and those with Pr, Nd or a noble gas. Eleven electron barriers with those metals, seven of them Cr's, were then 0.77 eV off, or 0.43 without Cr on BN, which was 2.2 eV too low. Three more were stopped unfinished.", "properties": {"electron barrier": {"bar": "missed, with an error in a change of substrate of 0.63 eV, against a bar of 0.40 and 1.31 for predicting no change", "least_change_taken_as_resolved": "0.65 eV"}, "hole barrier": {"bar": "missed, with an error in a change of substrate of 0.80 eV, against a bar of 0.40 and 1.71 for predicting no change", "least_change_taken_as_resolved": "0.8 eV"}}, "failed": {"a barrier's change between two metals on one substrate": "an error of 0.44 eV, against a bar of 0.40 and 0.38 for predicting no change", "work of separation": "an error in a change of 1.04 J/m², against a bar of 0.45 and 0.54 for predicting no change"}}, "known_limit": "Against measurements of liquid metals on crystals with a gap, this method's works of separation did worse than predicting no change. They are those of ideal, clean faces, and can be many times the measured ones, above all on diamond, SiC and nitrides. Where our DFT code holds a lanthanide's 4f shell in the core, it uses pslibrary's PAW files with an added f projector. That projector was set by agreement with VASP, so a repeat in VASP isn't wholly independent.", "warnings": ["The 4f electrons of Gd are held in the core, as for a trivalent atom, by pslibrary's PAW files with an added f projector that was set by agreement with VASP.", "Nothing tests how far the two crystals would react in time, or whether this interface could be grown. Other faces, endings or oxygen contents can give very different values."], "caution": "Some of these results are doubtful; see the notes after them.", "substrate": {"formula": "GdTaO4", "space_group": "P2/c", "lattice_lengths_A": [5.141, 5.462, 5.326], "face": "(11-1)", "cells_in_the_ending": 1, "outer_planes_before_relaxing": "O₃, Gd₂TaO at 1.0 Å, TaO at 1.3 Å, O₃ at 2.0 Å", "on_the_relaxed_bare_face": "each element's outermost atom lies at a depth of 0.0 Å for O, 1.1 Å for Ta and 1.1 Å for Gd", "hse06_gap_eV": 5.6, "r2scan_rvv10_gap_without_spin_orbit_coupling_eV": 4.54, "spin_orbit_coupling_included": true, "bare_ionisation_energy_eV": 8.11, "bare_electron_affinity_eV": 2.51}, "film": {"formula": "RuB2", "space_group": "Pmmn", "lattice_lengths_A": [2.861, 4.645, 4.038], "face": "(001)", "cells_in_the_ending": 1, "outer_planes_before_relaxing": "Ru, B₂ at 0.8 Å, B₂ at 2.0 Å, Ru at 2.8 Å", "on_the_relaxed_bare_face": "each element's outermost atom lies at a depth of 0.0 Å for Ru and 0.7 Å for B", "note": "The lattice lengths are the unstrained crystal's, and the bare levels the strained film's.", "bare_work_function_eV": 3.53}, "fit": "7 cells of RuB₂(001) on 2 of GdTaO₄(11-1), with [210] along [1-10], in 93.5 Å² and 270 atoms; the film is strained by +2.7% and −2.2% in the plane and +0.1% along its normal", "values": {"electron_barrier_eV": 1.44, "hole_barrier_eV": 4.16, "work_of_separation_J_per_m2": 1.24, "shortest_distance_across_A": 2.09, "interface_dipole_eV": -0.42}, "standard_errors": {}, "definitions": {"electron_barrier_eV": "The substrate's conduction edge less the Fermi level.", "hole_barrier_eV": "The Fermi level less the substrate's valence edge.", "work_of_separation_J_per_m2": "The energy to part the interface into two relaxed slabs, with the film still strained.", "shortest_distance_across_A": "The shortest distance between an atom of the substrate and one of the film.", "interface_dipole_eV": "How far joining raises the film's levels against the substrate's, from where a common vacuum level puts them."}, "search": ["the learned potential PET-MAD, with D3's dispersion, relaxed 32 placings, and has a work of separation of 1.49 J/m² for this one", "GdTaO₄ ends, before relaxing and in one cell of its face, in O₃, Gd₂TaO at 1.0 Å, TaO at 1.3 Å, O₃ at 2.0 Å", "RuB₂ ends, before relaxing and in one cell of its face, in Ru, B₂ at 0.8 Å, B₂ at 2.0 Å, Ru at 2.8 Å", "the potential has no spin, and was given Y in place of Gd"], "other_endings": [], "bonding": "shortest distance across 2.09 Å (Ru–O, the film's atom first); contacts within 1.17 times their covalent radii and 0.7 Å of both atoms' shortest: Ru–O 7.5 per nm² at 2.09–2.29 Å, Ru–Ta 1.1 per nm² at 2.71 Å", "structure": {"cell_A": [[3.341, 6.716, 0.0], [-10.577, 6.716, 0.0], [0.0, 0.0, 44.8]], "symbols": "O O O O Ta Gd Gd Ta O O O O O O O O Ta Gd Gd Ta O O O O O O O O Ta Gd Gd Ta O O O O O O O O Ta Gd Gd Ta O O O O O O O O Ta Gd Gd Ta O O O O O O O O Ta Gd Gd Ta O O O O O O O O Ta Gd Gd Ta O O O O O O O O Ta Gd Gd Ta O O O O O O O O Ta Gd Gd Ta O O O O O O O O Ta Gd Gd Ta O O O O O O O O Ta Gd Gd Ta O O O O O O O O Ta Gd Gd Ta O O O O Ru B B B B Ru Ru B B B B Ru Ru B B B B Ru Ru B B B B Ru Ru B B B B Ru Ru B B B B Ru Ru B B B B Ru Ru B B B B Ru Ru B B B B Ru Ru B B B B Ru Ru B B B B Ru Ru B B B B Ru Ru B B B B Ru Ru B B B B Ru Ru B B B B Ru Ru B B B B Ru Ru B B B B Ru Ru B B B B Ru Ru B B B B Ru Ru B B B B Ru Ru B B B B Ru", "substrate_atoms": 144, "positions_from_the_learned_potential_A": [[-4.27, 3.65, 7.22], [-0.38, 4.02, 7.65], [-1.89, 6.42, 7.53], [0.94, 6.88, 7.96], [1.39, 2.98, 8.35], [-7.54, 12.75, 8.35], [-2.13, 2.5, 8.43], [-0.5, 5.74, 8.48], [-0.02, 1.6, 8.34], [-0.89, 8.75, 9.3], [1.34, 4.57, 9.41], [-2.3, 4.6, 9.44], [-0.61, 6.18, 10.43], [2.99, 6.36, 10.6], [-1.83, 2.01, 10.64], [0.88, 2.49, 11.29], [-2.31, 5.11, 11.33], [-0.62, 8.28, 11.47], [1.17, 4.82, 11.62], [-0.47, 1.28, 11.7], [-3.67, 3.91, 11.77], [-0.93, 4.37, 12.36], [-2.4, 6.79, 12.42], [1.15, 6.92, 12.6], [-0.59, 1.76, 13.62], [-0.66, 8.6, 13.79], [1.49, 4.31, 13.85], [-2.74, 4.76, 14.48], [1.04, 7.4, 14.51], [-0.63, 3.86, 14.65], [-2.44, 7.08, 14.74], [-4.11, 3.54, 14.88], [-0.32, 6.19, 14.91], [2.41, 6.64, 15.54], [-2.4, 2.35, 15.6], [1.15, 2.47, 15.78], [-4.21, 4.03, 16.79], [-0.66, 4.16, 16.97], [-2.13, 6.58, 17.03], [0.6, 7.03, 17.66], [1.04, 2.96, 17.69], [2.71, 6.14, 17.83], [-2.44, 2.64, 17.92], [-0.77, 5.82, 18.05], [-0.32, 1.74, 18.09], [-1.21, 8.91, 18.72], [0.94, 4.62, 18.77], [-2.47, 4.75, 18.95], [-0.87, 6.3, 19.97], [2.67, 6.43, 20.15], [-2.14, 2.17, 20.2], [0.59, 2.6, 20.82], [-2.57, 5.19, 20.86], [-0.91, 8.41, 20.94], [0.88, 4.9, 21.08], [-0.76, 1.39, 21.18], [-3.94, 4.0, 21.27], [-1.26, 4.46, 21.98], [-2.71, 6.83, 21.96], [0.77, 7.02, 22.04], [-0.88, 1.78, 23.1], [-1.14, 8.66, 23.32], [1.2, 4.47, 23.31], [-3.1, 4.85, 24.64], [0.7, 7.35, 23.95], [-0.88, 3.9, 24.23], [-2.77, 7.14, 24.14], [-4.57, 3.54, 24.44], [-0.72, 6.22, 24.44], [2.05, 6.55, 24.95], [-2.66, 2.33, 24.88], [0.83, 2.64, 25.05], [-7.89, 10.37, 7.22], [-4.0, 10.73, 7.65], [-8.85, 6.42, 7.53], [-6.02, 6.88, 7.96], [-2.23, 9.7, 8.35], [-3.92, 6.04, 8.35], [-5.74, 9.21, 8.43], [-7.46, 5.74, 8.48], [-3.64, 8.31, 8.34], [-7.85, 8.75, 9.3], [-5.62, 4.57, 9.41], [-5.91, 11.31, 9.44], [-7.57, 6.18, 10.43], [-3.97, 6.36, 10.6], [-5.45, 8.73, 10.64], [-2.74, 9.21, 11.29], [-5.93, 11.83, 11.33], [-7.58, 8.28, 11.47], [-5.79, 4.82, 11.62], [-4.08, 8.0, 11.7], [-7.29, 10.63, 11.77], [-4.55, 11.08, 12.36], [-9.36, 6.79, 12.42], [-5.81, 6.92, 12.6], [-4.21, 8.47, 13.62], [-7.62, 8.6, 13.79], [-5.47, 4.31, 13.85], [-6.36, 11.48, 14.48], [-5.92, 7.4, 14.51], [-4.25, 10.58, 14.65], [-9.4, 7.08, 14.74], [-7.72, 10.26, 14.88], [-7.28, 6.19, 14.91], [-4.55, 6.64, 15.54], [-6.02, 9.06, 15.6], [-2.47, 9.19, 15.78], [-7.83, 10.75, 16.79], [-4.28, 10.87, 16.97], [-9.09, 6.58, 17.03], [-6.36, 7.03, 17.66], [-2.57, 9.68, 17.69], [-4.25, 6.14, 17.83], [-6.05, 9.36, 17.92], [-7.72, 5.82, 18.05], [-3.94, 8.46, 18.09], [-8.17, 8.91, 18.72], [-6.02, 4.62, 18.77], [-6.09, 11.46, 18.95], [-7.83, 6.3, 19.97], [-4.29, 6.41, 20.15], [-5.76, 8.87, 20.2], [-3.0, 9.3, 20.8], [-6.21, 11.96, 20.84], [-7.87, 8.41, 20.95], [-6.03, 4.95, 21.04], [-4.38, 8.11, 21.18], [-7.56, 10.74, 21.25], [-4.79, 11.22, 21.85], [-9.61, 6.91, 21.93], [-6.11, 7.06, 22.15], [-4.4, 8.61, 23.07], [-7.9, 8.74, 23.24], [-5.61, 4.57, 23.31], [-6.67, 11.68, 24.04], [-6.17, 7.65, 24.04], [-4.55, 10.82, 24.0], [-9.77, 7.25, 24.21], [-8.01, 10.36, 24.32], [-7.59, 6.48, 24.69], [-4.79, 7.03, 25.11], [-6.14, 9.37, 24.86], [-2.87, 9.75, 25.26], [-1.21, 6.57, 37.58], [-0.09, 8.3, 36.9], [-2.89, 7.71, 36.9], [-0.3, 6.77, 35.76], [-2.12, 6.36, 35.76], [-2.6, 1.77, 34.86], [-1.21, 6.57, 33.69], [-0.15, 8.28, 32.83], [-2.83, 7.73, 32.83], [-0.33, 6.77, 31.73], [-2.1, 6.37, 31.73], [-2.6, 1.78, 30.87], [-1.2, 6.56, 29.69], [-0.14, 8.3, 28.81], [-2.83, 7.69, 28.83], [-0.35, 6.79, 27.69], [-2.03, 6.42, 27.65], [-2.61, 1.84, 26.93], [-6.78, 11.36, 37.58], [-8.99, 6.38, 36.9], [2.12, 5.79, 36.9], [-5.87, 11.57, 35.76], [-7.69, 11.16, 35.76], [-8.17, 6.57, 34.86], [-6.78, 11.37, 33.69], [-9.06, 6.36, 32.83], [2.18, 5.82, 32.83], [-5.9, 11.57, 31.73], [-7.66, 11.16, 31.73], [-8.17, 6.57, 30.86], [-6.78, 11.38, 29.68], [-9.06, 6.37, 28.76], [2.21, 5.82, 28.76], [-5.89, 11.53, 27.66], [-7.57, 11.16, 27.6], [-8.1, 6.54, 26.88], [-0.65, 3.69, 37.58], [0.47, 5.42, 36.9], [-2.33, 4.83, 36.9], [0.26, 3.89, 35.76], [-1.57, 3.48, 35.76], [1.3, 5.61, 34.86], [-0.65, 3.69, 33.69], [0.41, 5.4, 32.83], [-2.28, 4.86, 32.83], [0.23, 3.9, 31.73], [-1.54, 3.49, 31.73], [1.3, 5.61, 30.86], [-0.65, 3.71, 29.68], [0.42, 5.42, 28.77], [-2.27, 4.86, 28.78], [0.2, 3.94, 27.65], [-1.47, 3.57, 27.62], [1.34, 5.69, 26.88], [-6.22, 8.49, 37.58], [-5.1, 10.21, 36.9], [-7.9, 9.63, 36.9], [-5.31, 8.69, 35.76], [-7.13, 8.28, 35.76], [-4.27, 10.4, 34.86], [-6.22, 8.49, 33.69], [-5.16, 10.2, 32.83], [-7.84, 9.65, 32.83], [-5.34, 8.69, 31.73], [-7.11, 8.28, 31.73], [-4.28, 10.4, 30.87], [-6.25, 8.48, 29.71], [-5.19, 10.2, 28.81], [-7.84, 9.66, 28.77], [-5.41, 8.66, 27.74], [-7.09, 8.32, 27.67], [-4.23, 10.28, 26.96], [-0.1, 0.81, 37.58], [1.03, 2.54, 36.9], [-1.78, 1.96, 36.9], [-9.76, 7.73, 35.76], [2.33, 7.32, 35.76], [-8.73, 9.44, 34.86], [-0.1, 0.81, 33.69], [0.97, 2.53, 32.83], [-1.72, 1.98, 32.83], [-9.79, 7.73, 31.73], [2.36, 7.32, 31.73], [-8.73, 9.45, 30.86], [-0.09, 0.82, 29.68], [0.95, 2.54, 28.78], [-1.7, 2.0, 28.8], [-9.82, 7.71, 27.64], [-0.93, 0.68, 27.68], [-8.75, 9.49, 26.87], [-5.66, 5.61, 37.58], [-4.54, 7.34, 36.9], [-7.34, 6.75, 36.9], [-4.75, 5.81, 35.76], [-6.58, 5.4, 35.76], [-3.72, 7.52, 34.86], [-5.67, 5.61, 33.69], [-4.6, 7.32, 32.83], [-7.29, 6.78, 32.83], [-4.78, 5.81, 31.73], [-6.55, 5.41, 31.73], [-3.72, 7.52, 30.88], [-5.68, 5.58, 29.7], [-4.63, 7.3, 28.84], [-7.28, 6.76, 28.78], [-4.85, 5.75, 27.7], [-6.51, 5.37, 27.69], [-3.79, 7.47, 26.98], [-1.77, 9.45, 37.58], [-3.98, 4.46, 36.9], [-3.45, 10.59, 36.9], [-4.2, 2.93, 35.76], [-2.68, 9.24, 35.76], [-3.16, 4.65, 34.86], [-1.77, 9.45, 33.69], [-4.04, 4.44, 32.83], [-3.39, 10.61, 32.83], [-4.23, 2.94, 31.73], [-2.65, 9.24, 31.73], [-3.16, 4.65, 30.87], [-1.75, 9.44, 29.71], [-4.04, 4.44, 28.8], [-3.38, 10.58, 28.82], [-4.3, 2.93, 27.66], [-2.6, 9.17, 27.76], [-3.19, 4.67, 26.89]], "relaxed_positions_A": [[-4.27, 3.65, 7.22], [-0.38, 4.02, 7.65], [-1.89, 6.42, 7.53], [0.94, 6.88, 7.96], [1.39, 2.98, 8.35], [-7.54, 12.75, 8.35], [-2.13, 2.5, 8.43], [-0.5, 5.74, 8.48], [-0.02, 1.6, 8.34], [-0.89, 8.75, 9.3], [1.34, 4.57, 9.41], [-2.3, 4.6, 9.44], [-0.61, 6.18, 10.43], [2.99, 6.36, 10.6], [-1.83, 2.01, 10.64], [0.88, 2.49, 11.29], [-2.31, 5.11, 11.33], [-0.62, 8.28, 11.47], [1.17, 4.82, 11.62], [-0.47, 1.28, 11.7], [-3.67, 3.91, 11.77], [-0.93, 4.37, 12.36], [-2.4, 6.79, 12.42], [1.15, 6.92, 12.6], [-0.59, 1.76, 13.62], [-0.66, 8.6, 13.79], [1.49, 4.31, 13.85], [-2.74, 4.76, 14.48], [1.04, 7.4, 14.51], [-0.63, 3.86, 14.65], [-2.44, 7.08, 14.74], [-4.11, 3.54, 14.88], [-0.32, 6.19, 14.91], [2.41, 6.64, 15.54], [-2.4, 2.35, 15.6], [1.15, 2.47, 15.78], [-4.21, 4.03, 16.79], [-0.66, 4.16, 16.97], [-2.13, 6.58, 17.03], [0.6, 7.03, 17.66], [1.04, 2.96, 17.69], [2.71, 6.14, 17.83], [-2.44, 2.64, 17.92], [-0.77, 5.82, 18.05], [-0.32, 1.74, 18.09], [-1.21, 8.91, 18.72], [0.94, 4.62, 18.77], [-2.47, 4.75, 18.95], [-0.87, 6.3, 19.97], [2.67, 6.43, 20.16], [-2.13, 2.16, 20.21], [0.58, 2.6, 20.83], [-2.57, 5.22, 20.87], [-0.91, 8.41, 20.99], [0.89, 4.9, 21.14], [-0.77, 1.38, 21.23], [-3.93, 4.01, 21.28], [-1.27, 4.47, 21.99], [-2.71, 6.85, 21.98], [0.78, 7.04, 22.08], [-0.88, 1.81, 23.14], [-1.1, 8.7, 23.35], [1.19, 4.47, 23.36], [-3.12, 4.89, 24.7], [0.71, 7.39, 24.0], [-0.87, 3.94, 24.31], [-2.77, 7.2, 24.21], [-4.55, 3.56, 24.49], [-0.71, 6.26, 24.48], [2.03, 6.56, 24.99], [-2.66, 2.36, 24.96], [0.81, 2.68, 25.13], [-7.89, 10.37, 7.22], [-4.0, 10.73, 7.65], [-8.85, 6.42, 7.53], [-6.02, 6.88, 7.96], [-2.23, 9.7, 8.35], [-3.92, 6.04, 8.35], [-5.74, 9.21, 8.43], [-7.46, 5.74, 8.48], [-3.64, 8.31, 8.34], [-7.85, 8.75, 9.3], [-5.62, 4.57, 9.41], [-5.91, 11.31, 9.44], [-7.57, 6.18, 10.43], [-3.97, 6.36, 10.6], [-5.45, 8.73, 10.64], [-2.74, 9.21, 11.29], [-5.93, 11.83, 11.33], [-7.58, 8.28, 11.47], [-5.79, 4.82, 11.62], [-4.08, 8.0, 11.7], [-7.29, 10.63, 11.77], [-4.55, 11.08, 12.36], [-9.36, 6.79, 12.42], [-5.81, 6.92, 12.6], [-4.21, 8.47, 13.62], [-7.62, 8.6, 13.79], [-5.47, 4.31, 13.85], [-6.36, 11.48, 14.48], [-5.92, 7.4, 14.51], [-4.25, 10.58, 14.65], [-9.4, 7.08, 14.74], [-7.72, 10.26, 14.88], [-7.28, 6.19, 14.91], [-4.55, 6.64, 15.54], [-6.02, 9.06, 15.6], [-2.47, 9.19, 15.78], [-7.83, 10.75, 16.79], [-4.28, 10.87, 16.97], [-9.09, 6.58, 17.03], [-6.36, 7.03, 17.66], [-2.57, 9.68, 17.69], [-4.25, 6.14, 17.83], [-6.05, 9.36, 17.92], [-7.72, 5.82, 18.05], [-3.94, 8.46, 18.09], [-8.17, 8.91, 18.72], [-6.02, 4.62, 18.77], [-6.09, 11.46, 18.95], [-7.83, 6.3, 19.97], [-4.28, 6.42, 20.16], [-5.76, 8.86, 20.2], [-3.02, 9.31, 20.82], [-6.21, 11.97, 20.86], [-7.87, 8.41, 21.02], [-6.03, 4.96, 21.09], [-4.38, 8.11, 21.21], [-7.54, 10.74, 21.27], [-4.81, 11.22, 21.87], [-9.63, 6.9, 21.96], [-6.11, 7.06, 22.17], [-4.42, 8.61, 23.09], [-7.94, 8.68, 23.33], [-5.61, 4.6, 23.37], [-6.68, 11.71, 24.1], [-6.17, 7.65, 24.08], [-4.55, 10.86, 24.07], [-9.77, 7.28, 24.3], [-8.0, 10.34, 24.41], [-7.58, 6.45, 24.74], [-4.8, 7.09, 25.2], [-6.14, 9.39, 24.85], [-2.87, 9.68, 25.27], [-1.17, 6.61, 37.67], [-0.05, 8.33, 36.99], [-2.85, 7.75, 36.99], [-0.26, 6.81, 35.85], [-2.08, 6.4, 35.85], [-2.56, 1.81, 34.95], [-1.17, 6.61, 33.78], [-0.11, 8.32, 32.92], [-2.79, 7.77, 32.92], [-0.29, 6.81, 31.82], [-2.06, 6.4, 31.82], [-2.56, 1.81, 30.97], [-1.15, 6.62, 29.77], [-0.09, 8.35, 28.91], [-2.79, 7.72, 28.93], [-0.3, 6.83, 27.77], [-1.99, 6.44, 27.72], [-2.57, 1.89, 27.03], [-6.74, 11.4, 37.67], [-8.96, 6.42, 36.99], [2.16, 5.83, 36.99], [-5.83, 11.61, 35.85], [-7.65, 11.2, 35.85], [-8.13, 6.6, 34.95], [-6.74, 11.4, 33.78], [-9.02, 6.4, 32.92], [2.22, 5.85, 32.92], [-5.86, 11.61, 31.82], [-7.63, 11.2, 31.82], [-8.13, 6.61, 30.96], [-6.74, 11.43, 29.75], [-9.02, 6.43, 28.84], [2.25, 5.86, 28.83], [-5.83, 11.59, 27.74], [-7.52, 11.2, 27.67], [-8.04, 6.56, 26.97], [-0.62, 3.73, 37.67], [0.51, 5.46, 36.99], [-2.3, 4.87, 36.99], [0.29, 3.93, 35.85], [-1.53, 3.52, 35.85], [1.33, 5.64, 34.95], [-0.62, 3.73, 33.78], [0.45, 5.44, 32.92], [-2.24, 4.89, 32.92], [0.27, 3.93, 31.82], [-1.5, 3.53, 31.82], [1.34, 5.65, 30.95], [-0.61, 3.76, 29.76], [0.47, 5.46, 28.87], [-2.24, 4.9, 28.85], [0.25, 3.97, 27.72], [-1.43, 3.65, 27.7], [1.35, 5.76, 26.96], [-6.18, 8.52, 37.67], [-5.06, 10.25, 36.99], [-7.86, 9.67, 36.99], [-5.27, 8.73, 35.85], [-7.09, 8.32, 35.85], [-4.23, 10.44, 34.95], [-6.18, 8.53, 33.78], [-5.12, 10.24, 32.92], [-7.8, 9.69, 32.92], [-5.3, 8.73, 31.82], [-7.07, 8.32, 31.82], [-4.24, 10.44, 30.96], [-6.21, 8.53, 29.79], [-5.15, 10.25, 28.91], [-7.81, 9.71, 28.85], [-5.37, 8.7, 27.81], [-7.04, 8.39, 27.72], [-4.2, 10.29, 27.04], [-0.06, 0.85, 37.67], [1.07, 2.58, 36.99], [-1.74, 1.99, 36.99], [-9.73, 7.77, 35.85], [2.37, 7.36, 35.85], [-8.69, 9.48, 34.95], [-0.06, 0.85, 33.78], [1.0, 2.56, 32.92], [-1.68, 2.02, 32.92], [-9.75, 7.77, 31.82], [2.4, 7.36, 31.82], [-8.7, 9.49, 30.95], [-0.06, 0.86, 29.77], [0.98, 2.57, 28.85], [-1.66, 2.04, 28.89], [-9.78, 7.8, 27.71], [-0.87, 0.7, 27.75], [-8.69, 9.58, 26.92], [-5.63, 5.65, 37.67], [-4.5, 7.37, 36.99], [-7.31, 6.79, 36.99], [-4.72, 5.85, 35.85], [-6.54, 5.44, 35.85], [-3.68, 7.56, 34.95], [-5.63, 5.65, 33.78], [-4.56, 7.36, 32.92], [-7.25, 6.81, 32.92], [-4.74, 5.85, 31.82], [-6.51, 5.44, 31.82], [-3.68, 7.56, 30.97], [-5.64, 5.63, 29.78], [-4.61, 7.34, 28.93], [-7.24, 6.83, 28.87], [-4.81, 5.8, 27.78], [-6.46, 5.39, 27.76], [-3.74, 7.52, 27.07], [-1.73, 9.48, 37.67], [-3.95, 4.5, 36.99], [-3.41, 10.63, 36.99], [-4.16, 2.97, 35.85], [-2.64, 9.28, 35.85], [-3.12, 4.68, 34.95], [-1.73, 9.49, 33.78], [-4.01, 4.48, 32.92], [-3.35, 10.65, 32.92], [-4.19, 2.97, 31.82], [-2.62, 9.28, 31.82], [-3.12, 4.68, 30.95], [-1.72, 9.47, 29.8], [-4.01, 4.46, 28.89], [-3.34, 10.62, 28.91], [-4.28, 2.95, 27.74], [-2.58, 9.19, 27.86], [-3.18, 4.71, 26.98]], "largest_force_eV_per_A": 0.087}, "notes_on_the_results": {"warnings": ["Relaxation hadn't settled in the joined cell (0.09 eV/Å)."]}, "run_times": ["structure search with the learned potential PET-MAD and D3 (270 atoms): 1,113 s on 16 vCPUs (AMD EPYC).", "r²SCAN+rVV10 potentials and edges of a bulk crystal in our DFT code (12 atoms): 5 s on 16 vCPUs (AMD EPYC).", "HSE06 band edges of a bulk crystal in our DFT code (12 atoms): 31 s on 16 vCPUs (AMD EPYC).", "r²SCAN+rVV10 relaxation of a slab in our DFT code, 4 runs (144 to 270 atoms): 423 to 6,308 s each on 16 vCPUs (AMD EPYC, Intel Xeon).", "r²SCAN+rVV10 single point of a slab in our DFT code (270 atoms): 1,381 s on 60 vCPUs (AMD EPYC).", "r²SCAN+rVV10 single point of a slab in our DFT code (144 atoms): 750 s on 16 vCPUs (Intel Xeon).", "r²SCAN+rVV10 relaxation of a slab in our DFT code (126 atoms): 104 s on 16 vCPUs (AMD EPYC).", "r²SCAN+rVV10 single point of a slab in our DFT code (126 atoms): 87 s on 16 vCPUs (AMD EPYC)."]}